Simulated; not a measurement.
{"formula": "La10In3Te3", "space_group": "P-62m", "property": "Bader charges", "method": {"name": "r²SCAN, with Bader's analysis of the density", "program": "our DFT code", "known_error": "In our tests on over 100 crystals, our DFT code's and VASP's mean charges of an element differed by 0.01 e in the median, and by about 0.3 e at most, in perchlorates, where our DFT code's match a calculation with all the electrons."}, "notes": ["Sites are numbered by element in the order of the structure's list, and are given only where an element's atoms differ by 0.05 e or more.", "A Bader charge is not an oxidation state: in a salt it's usually smaller, and in an alloy it also counts how the atoms share the space.", "Our own script averages the atoms' charges, and gives any maximum of the density on a bond between two like atoms of a non-metal or metalloid to those atoms.", "Electrons between the atoms, as in an electride, count as an atom's unless the density has a maximum there.", "The values leave out spin–orbit coupling."], "caution": "The crystal's structure or ground state is in some doubt; see the notes after the results.", "values": {"mean_charges_e": {"La": 1.0, "In": -1.82, "Te": -1.53}, "charges_of_unlike_sites_e": {"La1": 1.12, "La2": 0.89, "La3": 0.99}, "mean_basin_volumes_Å3": {"La": 29.9, "In": 41.2, "Te": 39.5}}, "structure": {"cell": {"a": 9.593, "c": 6.784}, "sites": [["La", "3f", 0.2517, 0, 0], ["La", "3g", 0.7509, 0, 0.5], ["La", "4h", "1/3", "2/3", 0.2594], ["In", "3f", 0.6127, 0, 0], ["Te", "3g", 0.3822, 0, 0.5]], "relaxed_in": "r²SCAN", "starting_structure": "a guess, made by putting other elements into a known structure and scaling its cell"}, "ground_state": {"method": "r²SCAN", "program": "our DFT code", "energy_above_hull_meV_per_atom": 58, "magnetic_order": "ferromagnetic"}, "notes_on_the_results": {"notes": ["The remaining notes are on the crystal's structure and ground state.", "DFT often gives a metal weak moments that the real one lacks, so this one's may not be real.", "In its magnetic order, a distortion shifts atoms by up to 0.03 Å, which is averaged out in the structure that is given."]}, "run_times": {"this_property": ["Our DFT code, r²SCAN single point with Bader charges (16 atoms, 216 k-points, spin-polarised): 1.7 min on 16 vCPUs (AMD EPYC)."]}}